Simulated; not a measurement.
{"material": "amorphous Ge₃₇Sb₁₇Te₄₆", "family": "chalcogenide glasses", "design": {"Ge": 37, "As": 0, "Sb": 17, "Si": 0, "Ga": 0, "chalcogens": {"Te": 100}}, "nominal_atomic_percent": {"Ge": 37, "Sb": 17, "Te": 46.0}, "method": "One small cell of this glass, which a learned potential quenched from the melt. r²SCAN-D3 in the DFT code relaxed the atoms without spin, in a cell whose volume the potential had set, and HSE06 was run on the result. A gap lies between a cell's highest filled and lowest empty levels at Γ. The gap without tail states leaves about four orbitals per hundred atoms out of each band. The formation energy is from the elements' crystals, with no correction. The quench is many orders of magnitude faster than any real melt's, and the glass has no hydrogen or pores, so a deposited film may be denser or lighter. This composition may crystallise or unmix when it is really melted. In tests r²SCAN-D3 lowered the potential's resting cells by 20 to 75 meV/atom, so the potential's structures are approximate.", "check_against_measurements": "None of these values has been checked against measurements.", "atoms_in_the_cell": {"Ge": 30, "Sb": 14, "Te": 37}, "shows_crystalline_order": false, "formation_energy_ev_per_atom": 0.067, "r2scan_gap_ev": 0.345, "r2scan_gap_without_tail_states_ev": 0.874, "hse06_gap_ev": 0.496, "hse06_gap_without_tail_states_ev": 1.101, "relaxation": {"converged": true, "steps": 21, "energy_change_ev": -3.062, "largest_force_left_ev_per_angstrom": 0.053}, "structure_from_the_learned_potential": {"cubic_cell_side_angstrom": 13.656, "positions_angstrom": {"Ge": [[6.941, 7.415, 11.795], [11.403, 6.686, 12.05], [4.849, 7.215, 7.915], [9.569, 6.438, 3.107], [2.996, 2.717, 1.659], [5.135, 0.513, 10.969], [13.626, 13.053, 9.347], [0.834, 13.605, 13.397], [11.887, 8.746, 7.994], [9.121, 5.84, 7.122], [8.708, 1.841, 7.033], [5.465, 3.232, 7.251], [2.915, 6.529, 4.89], [8.551, 12.662, 12.21], [8.981, 12.425, 1.029], [12.22, 12.929, 7.203], [5.554, 3.659, 4.775], [0.823, 8.959, 7.889], [12.067, 3.048, 6.997], [13.009, 4.487, 3.975], [5.34, 1.792, 1.155], [2.658, 4.031, 11.476], [2.771, 12.3, 7.045], [13.634, 10.143, 12.057], [6.21, 2.156, 12.473], [9.101, 7.086, 13.176], [13.345, 8.384, 3.632], [9.398, 10.659, 6.365], [7.037, 7.3, 6.625], [6.895, 12.0, 2.399]], "Sb": [[5.468, 5.448, 0.869], [5.954, 11.816, 11.983], [0.034, 1.287, 5.78], [5.965, 9.505, 2.999], [12.079, 13.004, 3.217], [1.658, 6.918, 9.884], [6.568, 13.433, 4.658], [3.225, 10.322, 3.638], [5.031, 0.684, 8.293], [10.748, 6.654, 9.31], [13.491, 3.068, 10.846], [11.064, 10.666, 1.298], [5.98, 10.565, 9.275], [7.128, 2.177, 3.146]], "Te": [[0.603, 1.526, 1.795], [6.853, 9.98, 5.96], [4.763, 12.844, 1.057], [5.264, 8.243, 0.233], [2.957, 3.559, 4.193], [10.372, 4.163, 5.28], [5.662, 4.661, 11.715], [0.379, 11.169, 5.985], [0.39, 7.557, 12.438], [0.22, 6.559, 5.64], [8.705, 1.662, 12.054], [7.604, 13.274, 8.423], [9.91, 12.939, 5.13], [8.968, 8.777, 1.601], [3.514, 4.948, 7.837], [1.621, 1.214, 8.154], [1.189, 11.143, 0.524], [10.677, 11.033, 8.734], [13.071, 4.98, 8.622], [10.985, 10.294, 12.124], [2.364, 4.935, 0.36], [10.795, 1.618, 8.758], [4.345, 8.234, 10.325], [2.811, 1.249, 12.015], [2.279, 7.821, 2.516], [11.74, 4.144, 12.699], [8.587, 4.923, 0.965], [1.437, 10.887, 9.896], [6.134, 6.232, 4.331], [7.663, 4.024, 8.514], [10.305, 0.945, 1.741], [12.179, 6.362, 2.153], [3.404, 8.999, 6.384], [12.477, 0.166, 11.685], [10.766, 8.578, 5.553], [8.133, 8.788, 9.765], [3.655, 13.372, 4.631]]}}, "structure_relaxed_by_dft": {"cubic_cell_side_angstrom": 13.656, "positions_angstrom": {"Ge": [[6.841, 7.528, 11.944], [11.22, 6.824, 12.313], [4.635, 7.125, 7.668], [9.741, 6.467, 3.194], [3.128, 2.744, 1.669], [4.963, 0.684, 11.04], [13.411, 13.153, 9.285], [1.453, 13.27, 13.055], [11.659, 8.876, 8.545], [9.328, 5.951, 7.119], [8.697, 1.766, 6.963], [5.463, 3.127, 7.377], [3.089, 6.325, 4.813], [8.322, 12.551, 11.985], [8.9, 12.337, 0.858], [11.864, 13.066, 7.124], [5.603, 3.47, 4.889], [0.465, 9.273, 8.014], [12.571, 2.98, 6.661], [13.083, 4.552, 3.768], [5.445, 1.773, 1.312], [3.216, 4.543, 11.224], [2.76, 12.395, 7.066], [0.223, 9.969, 12.192], [6.276, 2.089, 12.619], [8.896, 6.853, 13.317], [13.656, 8.328, 3.79], [9.507, 10.355, 6.184], [7.0, 7.074, 6.772], [6.866, 11.961, 2.425]], "Sb": [[5.092, 5.834, 0.823], [5.581, 11.856, 11.994], [0.101, 0.797, 5.18], [5.983, 9.411, 2.946], [12.2, 13.064, 3.128], [1.125, 6.913, 9.293], [6.527, 13.251, 4.802], [3.243, 10.282, 3.682], [5.073, 0.555, 8.329], [10.078, 7.002, 9.75], [13.326, 3.324, 10.986], [10.988, 10.612, 1.296], [5.818, 10.424, 9.347], [7.228, 2.01, 3.355]], "Te": [[1.077, 1.096, 1.639], [6.939, 9.704, 5.949], [4.706, 12.942, 1.213], [5.051, 8.676, 13.61], [2.99, 3.513, 4.276], [10.677, 4.018, 4.975], [5.928, 4.653, 11.88], [0.385, 11.576, 5.645], [0.77, 7.402, 12.041], [0.443, 6.321, 5.64], [8.764, 1.607, 12.221], [7.771, 13.484, 8.64], [9.83, 12.502, 4.68], [8.861, 8.685, 1.576], [3.436, 4.673, 8.052], [1.53, 1.122, 8.115], [1.036, 10.915, 0.816], [10.297, 11.168, 8.629], [12.394, 5.274, 8.827], [11.337, 10.637, 12.108], [2.424, 4.913, 0.341], [10.927, 1.829, 8.461], [4.297, 8.115, 10.079], [2.734, 1.912, 11.611], [2.448, 7.681, 2.542], [11.39, 4.174, 12.736], [8.567, 4.831, 1.33], [1.387, 11.007, 9.986], [6.438, 5.964, 4.417], [7.691, 3.866, 8.505], [10.248, 0.875, 1.59], [12.296, 6.604, 2.091], [3.306, 9.192, 6.334], [12.682, 0.457, 11.73], [11.051, 8.247, 5.947], [8.191, 9.421, 10.661], [3.621, 13.396, 4.663]]}}, "run_times": ["a learned potential's quench at 0.5 K/ps in LAMMPS, 4 melts to a run, 4 runs (400 atoms): 6,137 to 6,514 s each on 4 vCPUs (AMD EPYC).", "a learned potential's quench of 6 small cells in LAMMPS (81 atoms): 255 s on 4 vCPUs (AMD EPYC).", "r²SCAN-D3 relaxation, 6 runs (81 to 83 atoms): 130 to 471 s each on 16 vCPUs (AMD EPYC, Intel Xeon).", "r²SCAN-D3 single point, 6 runs (81 to 83 atoms): 12 to 23 s each on 16 vCPUs (AMD EPYC, Intel Xeon).", "HSE06 single point, 6 runs (81 to 83 atoms): 29 to 49 s each on 16 vCPUs (AMD EPYC, Intel Xeon)."]}